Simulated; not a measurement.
{"formula": "MnPd4Au", "space_group": "Cmmm", "property": "plasma frequency and Fermi velocity", "method": {"name": "r²SCAN", "program": "The DFT code and BoltzTraP2 26.3.1", "known_error": "In our tests on 28 metals, its plasma frequencies missed the measured ones by 13% in the median and were mostly too high, most of all in the magnets Fe and FeSn, at 1.7 and 2.6 times the measured."}, "notes": ["BoltzTraP2 interpolated the bands from 3474 irreducible k-points. The sums over the Fermi surface are at 300 K, without spin–orbit coupling. The plasma frequency is Drude's, unscreened. All electrons are taken to have one mean free path λ, which isn't calculated. Correlations that make electrons heavier are left out.", "These are the figures of the magnetic order that is given, and can change much with that order.", "The remaining notes are on the crystal's structure and ground state.", "r²SCAN can give a metal moments that are too large, or that the real one lacks, and can choose the wrong order."], "values": {"plasma_frequency_eV": 4.92, "rms_fermi_velocity_1e5_m_per_s": 5.0, "resistivity_times_mean_free_path_1e-16_ohm_m2": 11.7, "lowest_plasma_frequency_eV": 4.71, "highest_plasma_frequency_eV": 5.1, "resistivity_times_mean_free_path_along_best_axis_1e-16_ohm_m2": 11.1, "resistivity_times_mean_free_path_along_worst_axis_1e-16_ohm_m2": 12.0}, "structure": {"cell": {"a": 3.947, "b": 11.729, "c": 3.967}, "sites": [["Mn", "2a", 0, 0, 0], ["Pd", "4i", 0, 0.3347, 0], ["Pd", "4j", 0, 0.167, 0.5], ["Au", "2c", 0.5, 0, 0.5]], "relaxed_in": "r²SCAN", "starting_structure": "a guess, made by putting other elements into another crystal's structure, and relaxing or resizing it with learned potentials"}, "ground_state": {"method": "r²SCAN", "program": "dft", "energy_above_hull_meV_per_atom": 4, "magnetic_order": "antiferromagnetic"}, "notes_on_the_results": {"notes": ["The plasma frequency is 5.10 eV along b, 4.96 along a and 4.71 along c, with a root mean square of 4.92. On their own k-mesh, these sums have 0.57 states per eV and atom at the Fermi level.", "The resistivity times λ is 11.1 × 10⁻¹⁶ Ω m² along a, 12.0 along b and 12.0 along c, with a harmonic mean of 11.7."]}, "run_times": {"this_property": ["r²SCAN single point with band energies, 21 runs (12 atoms, 540 k-points, spin-polarised): from 31 s (bands at 81 k-points) to 62 s (bands at 320 k-points) on 16 vCPUs (AMD EPYC), summing to 17 min.", "BoltzTraP2, band interpolation and Boltzmann transport, 4 runs (12 atoms, 22 bands): from 10 s (204 irreducible k-points) to 28 s (1,254 irreducible k-points) on 4 vCPUs (AMD EPYC), summing to 65 s.", "BoltzTraP2, band interpolation and Boltzmann transport (12 atoms, 22 bands, 3,474 irreducible k-points): 63 s on 32 vCPUs (AMD EPYC).", "Together these used 5.1 vCPU-hours."]}}